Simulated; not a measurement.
{"material": "Imm2 Cu₂GeTe₃(010) on Pa-3 RuSe₂(100)", "family": "metals on semiconductors and insulators", "design": {"substrate": "RuSe2", "film": "Cu2GeTe3", "fit": 1}, "method": "One abrupt interface between two stoichiometric slabs in vacuum, at 0 K, with the film strained to the substrate. Indices are on the axes of each space group's standard setting. Each crystal was relaxed beforehand in r²SCAN+rVV10 in VASP. The learned potential PET-MAD ranked its faces and endings, and with D3 chose the arrangement, and but for magnetic metals and some other magnets set the film's thinning and inner displacements and each slab's far face, which DFT holds as they are. r²SCAN+rVV10 in our DFT code (PAW, 480 eV, dipole correction) relaxed up to 6 Å on each side of the interface, and the same atoms of each slab alone, for up to three pairs of endings. The values are those of the pair with the highest work of separation less the cost of its two cuts, which is the potential's less what the bare slabs gain in DFT. Band edges are those of the unstrained bulk crystals in HSE06, plus any spin–orbit shift from r²SCAN in VASP, lined up by the atoms' potentials in each slab's middle, and followed to the interface along any field there.", "check_against_measurements": {"summary": "The barriers were compared with published measurements on 249 pairs, whatever face was measured and with a pair's two barriers related by its measured gap, and were 0.45 eV off for electrons and 0.53 for holes (root mean square), with the largest misses on wide gaps. Their differences between two substrates under one metal beat predicting none, though for electrons only narrowly without the gaps of over 5 eV, but those between two metals on one substrate didn't: they were 0.44 eV off against 0.38, though 70% of those measured at 0.2 eV or more had the right sign. The works were compared with those of 62 pairs, mostly from liquid drops on ceramics or glass and then raised by 28% (the median by which the solid metals' calculated surface energies exceed their liquids' measured surface tensions), and were 0.76 J/m² too high on average, most of all on nitrides, SiC and diamond, and their differences were worse than predicting none (1.04 against 0.54 J/m²). The dipole is unchecked. Where two metals' barriers were calculated to differ by 0.65 eV or more, the measured difference was typically a third of that, so a ranking of metals is the calculation's, and may not hold in real contacts. The 25 electron barriers that were calculated at 0.6 eV or less, with 1.5 eV or more for holes, were 0.5 eV too low on average. About a fifth of the library was added after this comparison: most of its magnets, ordered alloys and semimetals, every crystal of over 24 atoms, and those with Pr, Nd or a noble gas. Eleven electron barriers with those metals, seven of them Cr's, were then 0.77 eV off, or 0.43 without Cr on BN, which was 2.2 eV too low. Three more were stopped unfinished.", "properties": {"electron barrier": {"bar": "missed, with an error in a change of substrate of 0.63 eV, against a bar of 0.40 and 1.31 for predicting no change", "least_change_taken_as_resolved": "0.65 eV"}, "hole barrier": {"bar": "missed, with an error in a change of substrate of 0.80 eV, against a bar of 0.40 and 1.71 for predicting no change", "least_change_taken_as_resolved": "0.8 eV"}}, "failed": {"a barrier's change between two metals on one substrate": "an error of 0.44 eV, against a bar of 0.40 and 0.38 for predicting no change", "work of separation": "an error in a change of 1.04 J/m², against a bar of 0.45 and 0.54 for predicting no change"}}, "known_limit": "Against measurements of liquid metals on crystals with a gap, this method's works of separation did worse than predicting no change. They are those of ideal, clean faces, and can be many times the measured ones, above all on diamond, SiC and nitrides.", "warnings": ["Nothing tests how far the two crystals would react in time, or whether this interface could be grown. Other faces, endings or oxygen contents can give very different values."], "caution": "Some of these results are doubtful; see the notes after them.", "substrate": {"formula": "RuSe2", "space_group": "Pa-3", "lattice_lengths_A": [5.957, 5.957, 5.957], "face": "(100)", "cells_in_the_ending": 1, "outer_planes_before_relaxing": "Se₂, Ru₂ at 0.7 Å, Se₂ at 1.4 Å, Se₂ at 3.0 Å", "on_the_relaxed_bare_face": "each element's outermost atom lies at a depth of 0.0 Å for Se and 0.8 Å for Ru", "hse06_gap_eV": 1.23, "r2scan_rvv10_gap_without_spin_orbit_coupling_eV": 0.47, "spin_orbit_coupling_included": true, "bare_ionisation_energy_eV": 5.94, "bare_electron_affinity_eV": 4.71}, "film": {"formula": "Cu2GeTe3", "space_group": "Imm2", "lattice_lengths_A": [4.28, 12.592, 5.886], "face": "(010)", "cells_in_the_ending": 1, "outer_planes_before_relaxing": "CuTe, GeTe at 2.2 Å", "on_the_relaxed_bare_face": "each element's outermost atom lies at a depth of 0.0 Å for Te, 0.6 Å for Cu and 2.2 Å for Ge", "note": "The lattice lengths are the unstrained crystal's, and the bare levels the strained film's.", "bare_work_function_eV": 4.8}, "fit": "4 cells of Cu₂GeTe₃(010) on 3 of RuSe₂(100), with [001] along [010], in 106.5 Å² and 192 atoms; the film is strained by +4.4% and +1.2% in the plane and −1.8% along its normal", "values": {"electron_barrier_eV": 0.15, "hole_barrier_eV": 1.08, "work_of_separation_J_per_m2": 0.81, "shortest_distance_across_A": 2.36, "interface_dipole_eV": -0.05}, "standard_errors": {"electron_barrier_eV": 0.2, "hole_barrier_eV": 0.2, "interface_dipole_eV": 0.2}, "definitions": {"electron_barrier_eV": "The substrate's conduction edge less the Fermi level.", "hole_barrier_eV": "The Fermi level less the substrate's valence edge.", "work_of_separation_J_per_m2": "The energy to part the interface into two relaxed slabs, with the film still strained.", "shortest_distance_across_A": "The shortest distance between an atom of the substrate and one of the film.", "interface_dipole_eV": "How far joining raises the film's levels against the substrate's, from where a common vacuum level puts them.", "standard_errors": "Rough allowances for tied endings, a field in a slab, charge in r²SCAN's bands or a semimetal's gap on the k-mesh. They aren't statistical, and leave out the method's own error."}, "search": ["the learned potential PET-MAD, with D3's dispersion, relaxed 32 placings, and has a work of separation of 0.80 J/m² for this one", "RuSe₂ ends, before relaxing and in one cell of its face, in Se₂, Ru₂ at 0.7 Å, Se₂ at 1.4 Å, Se₂ at 3.0 Å", "Cu₂GeTe₃ ends, before relaxing and in one cell of its face, in CuTe, GeTe at 2.2 Å"], "other_endings": [], "bonding": "shortest distance across 2.36 Å (Cu–Se, the film's atom first); contacts within 1.17 times their covalent radii and 0.7 Å of both atoms' shortest: Cu–Se 1.9 per nm² at 2.36–2.39 Å, Te–Ru 3.8 per nm² at 2.74–3.02 Å, Cu–Ru 1.9 per nm² at 2.81–2.84 Å", "structure": {"cell_A": [[5.957, 0.0, 0.0], [0.0, 17.871, 0.0], [0.0, 0.0, 48.0]], "symbols": "Se Se Ru Ru Se Se Se Se Ru Ru Se Se Se Se Ru Ru Se Se Se Se Ru Ru Se Se Se Se Ru Ru Se Se Se Se Ru Ru Se Se Se Se Ru Ru Se Se Se Se Ru Ru Se Se Se Se Ru Ru Se Se Se Se Ru Ru Se Se Se Se Ru Ru Se Se Se Se Ru Ru Se Se Se Se Ru Ru Se Se Se Se Ru Ru Se Se Se Se Ru Ru Se Se Se Se Ru Ru Se Se Se Se Ru Ru Se Se Se Se Ru Ru Se Se Se Se Ru Ru Se Se Se Se Ru Ru Se Se Se Se Ru Ru Se Se Se Se Ru Ru Se Se Se Se Ru Ru Se Se Se Se Ru Ru Se Se Te Cu Ge Te Cu Te Te Cu Ge Te Cu Te Te Cu Ge Te Cu Te Te Cu Ge Te Cu Te Te Cu Ge Te Cu Te Te Cu Ge Te Cu Te Te Cu Ge Te Cu Te Te Cu Ge Te Cu Te", "substrate_atoms": 144, "positions_from_the_learned_potential_A": [[3.71, 3.69, 6.72], [5.23, 0.7, 6.72], [5.89, 2.89, 7.54], [3.05, 17.78, 7.54], [2.26, 2.22, 8.05], [0.72, 5.19, 8.05], [3.7, 5.23, 9.69], [5.24, 2.26, 9.69], [0.0, 0.01, 10.38], [2.98, 2.98, 10.38], [2.25, 0.73, 11.1], [0.73, 3.71, 11.1], [3.69, 3.69, 12.65], [5.24, 0.71, 12.65], [0.0, 2.98, 13.36], [2.98, 0.0, 13.36], [2.26, 2.26, 14.08], [0.71, 5.24, 14.08], [3.69, 5.24, 15.63], [5.24, 2.26, 15.63], [0.0, 0.0, 16.34], [2.98, 2.98, 16.34], [2.26, 0.71, 17.06], [0.71, 3.69, 17.06], [3.69, 3.69, 18.61], [5.24, 0.71, 18.61], [0.0, 2.98, 19.32], [2.98, 0.0, 19.32], [2.26, 2.26, 20.03], [0.71, 5.24, 20.03], [3.69, 5.24, 21.59], [5.24, 2.26, 21.59], [0.0, 0.0, 22.3], [2.98, 2.98, 22.3], [2.26, 0.71, 23.01], [0.71, 3.69, 23.01], [3.7, 3.7, 24.57], [5.24, 0.72, 24.59], [0.0, 2.98, 25.3], [2.98, 17.87, 25.31], [2.27, 2.26, 26.02], [0.71, 5.25, 25.98], [3.66, 5.24, 27.55], [5.23, 2.22, 27.6], [5.96, 17.82, 28.27], [2.95, 2.94, 28.18], [2.24, 0.73, 29.0], [0.75, 3.69, 28.93], [3.71, 9.64, 6.72], [5.23, 6.66, 6.72], [5.89, 8.84, 7.54], [3.05, 5.87, 7.54], [2.26, 8.17, 8.05], [0.72, 11.15, 8.05], [3.7, 11.19, 9.69], [5.24, 8.21, 9.69], [0.0, 5.96, 10.38], [2.98, 8.94, 10.38], [2.25, 6.69, 11.1], [0.73, 9.67, 11.1], [3.69, 9.65, 12.65], [5.24, 6.67, 12.65], [0.0, 8.94, 13.36], [2.98, 5.96, 13.36], [2.26, 8.22, 14.08], [0.71, 11.2, 14.08], [3.69, 11.2, 15.63], [5.24, 8.22, 15.63], [0.0, 5.96, 16.34], [2.98, 8.94, 16.34], [2.26, 6.67, 17.06], [0.71, 9.65, 17.06], [3.69, 9.65, 18.61], [5.24, 6.67, 18.61], [0.0, 8.94, 19.32], [2.98, 5.96, 19.32], [2.26, 8.22, 20.03], [0.71, 11.2, 20.03], [3.69, 11.2, 21.59], [5.24, 8.22, 21.59], [0.0, 5.96, 22.3], [2.98, 8.94, 22.3], [2.26, 6.67, 23.01], [0.71, 9.65, 23.01], [3.69, 9.66, 24.57], [5.23, 6.68, 24.55], [5.95, 8.94, 25.27], [2.97, 5.97, 25.27], [2.27, 8.23, 26.0], [0.71, 11.2, 25.97], [3.68, 11.16, 27.58], [5.26, 8.2, 27.57], [0.04, 5.91, 28.14], [2.98, 8.89, 28.25], [2.2, 6.68, 28.94], [0.76, 9.67, 28.91], [3.71, 15.6, 6.72], [5.23, 12.62, 6.72], [5.89, 14.8, 7.54], [3.05, 11.82, 7.54], [2.26, 14.13, 8.05], [0.72, 17.11, 8.05], [3.7, 17.15, 9.69], [5.24, 14.17, 9.69], [0.0, 11.92, 10.38], [2.98, 14.9, 10.38], [2.25, 12.65, 11.1], [0.73, 15.62, 11.1], [3.69, 15.61, 12.65], [5.24, 12.63, 12.65], [0.0, 14.89, 13.36], [2.98, 11.91, 13.36], [2.26, 14.18, 14.08], [0.71, 17.16, 14.08], [3.69, 17.16, 15.63], [5.24, 14.18, 15.63], [0.0, 11.91, 16.34], [2.98, 14.89, 16.34], [2.26, 12.63, 17.06], [0.71, 15.61, 17.06], [3.69, 15.61, 18.61], [5.24, 12.63, 18.61], [0.0, 14.89, 19.32], [2.98, 11.91, 19.32], [2.26, 14.18, 20.03], [0.71, 17.16, 20.03], [3.69, 17.16, 21.59], [5.24, 14.18, 21.59], [0.0, 11.91, 22.3], [2.98, 14.89, 22.3], [2.26, 12.63, 23.01], [0.71, 15.61, 23.01], [3.69, 15.62, 24.59], [5.23, 12.64, 24.55], [0.01, 14.9, 25.29], [2.97, 11.92, 25.28], [2.28, 14.19, 26.02], [0.72, 17.16, 26.02], [3.68, 17.11, 27.67], [5.27, 14.12, 27.56], [0.02, 11.85, 28.14], [3.0, 14.75, 28.27], [2.17, 12.53, 28.92], [0.82, 15.59, 28.93], [1.22, 11.65, 41.28], [2.22, 13.89, 40.61], [5.81, 11.64, 39.11], [4.24, 13.88, 39.11], [2.66, 13.88, 37.07], [1.35, 11.65, 36.96], [4.31, 13.83, 35.05], [5.63, 11.61, 34.98], [2.77, 13.84, 32.94], [1.1, 11.66, 32.82], [5.26, 11.74, 30.92], [4.15, 9.35, 30.75], [1.22, 7.18, 41.28], [2.22, 9.42, 40.61], [5.81, 7.18, 39.11], [4.24, 9.41, 39.11], [2.66, 9.41, 37.07], [1.35, 7.18, 36.96], [4.21, 9.43, 34.98], [5.6, 7.24, 35.01], [2.62, 9.4, 32.87], [1.13, 7.14, 32.91], [5.17, 7.04, 31.26], [4.14, 4.73, 30.95], [1.22, 2.71, 41.28], [2.22, 4.95, 40.61], [5.81, 2.71, 39.11], [4.24, 4.94, 39.11], [2.66, 4.95, 37.07], [1.35, 2.71, 36.96], [4.36, 4.98, 35.15], [5.59, 2.7, 35.07], [2.75, 4.95, 33.13], [1.36, 2.73, 33.13], [5.96, 2.98, 31.1], [5.26, 0.54, 30.86], [1.22, 16.12, 41.28], [2.22, 0.48, 40.61], [5.81, 16.11, 39.11], [4.24, 0.48, 39.11], [2.66, 0.48, 37.07], [1.35, 16.11, 36.96], [4.33, 0.46, 35.01], [5.6, 16.08, 35.04], [3.08, 0.47, 32.66], [1.4, 16.08, 33.1], [5.95, 15.95, 31.1], [4.27, 14.13, 30.76]], "relaxed_positions_A": [[3.71, 3.69, 6.72], [5.23, 0.7, 6.72], [5.89, 2.89, 7.54], [3.05, 17.78, 7.54], [2.26, 2.22, 8.05], [0.72, 5.19, 8.05], [3.7, 5.23, 9.69], [5.24, 2.26, 9.69], [0.0, 0.01, 10.38], [2.98, 2.98, 10.38], [2.25, 0.73, 11.1], [0.73, 3.71, 11.1], [3.69, 3.69, 12.65], [5.24, 0.71, 12.65], [0.0, 2.98, 13.36], [2.98, 0.0, 13.36], [2.26, 2.26, 14.08], [0.71, 5.24, 14.08], [3.69, 5.24, 15.63], [5.24, 2.26, 15.63], [0.0, 0.0, 16.34], [2.98, 2.98, 16.34], [2.26, 0.71, 17.06], [0.71, 3.69, 17.06], [3.69, 3.69, 18.61], [5.24, 0.71, 18.61], [0.0, 2.98, 19.32], [2.98, 0.0, 19.32], [2.26, 2.26, 20.03], [0.71, 5.24, 20.03], [3.69, 5.24, 21.59], [5.24, 2.26, 21.59], [0.0, 0.0, 22.3], [2.98, 2.98, 22.3], [2.26, 0.71, 23.01], [0.71, 3.69, 23.01], [3.69, 3.69, 24.56], [5.24, 0.71, 24.56], [-0.0, 2.97, 25.28], [2.98, 17.85, 25.28], [2.26, 2.24, 25.98], [0.69, 5.25, 26.0], [3.64, 5.23, 27.51], [5.23, 2.21, 27.54], [5.97, 17.83, 28.22], [2.96, 2.93, 28.14], [2.26, 0.73, 28.95], [0.78, 3.67, 28.87], [3.71, 9.64, 6.72], [5.23, 6.66, 6.72], [5.89, 8.84, 7.54], [3.05, 5.87, 7.54], [2.26, 8.17, 8.05], [0.72, 11.15, 8.05], [3.7, 11.19, 9.69], [5.24, 8.21, 9.69], [0.0, 5.96, 10.38], [2.98, 8.94, 10.38], [2.25, 6.69, 11.1], [0.73, 9.67, 11.1], [3.69, 9.65, 12.65], [5.24, 6.67, 12.65], [0.0, 8.94, 13.36], [2.98, 5.96, 13.36], [2.26, 8.22, 14.08], [0.71, 11.2, 14.08], [3.69, 11.2, 15.63], [5.24, 8.22, 15.63], [0.0, 5.96, 16.34], [2.98, 8.94, 16.34], [2.26, 6.67, 17.06], [0.71, 9.65, 17.06], [3.69, 9.65, 18.61], [5.24, 6.67, 18.61], [0.0, 8.94, 19.32], [2.98, 5.96, 19.32], [2.26, 8.22, 20.03], [0.71, 11.2, 20.03], [3.69, 11.2, 21.59], [5.24, 8.22, 21.59], [0.0, 5.96, 22.3], [2.98, 8.94, 22.3], [2.26, 6.67, 23.01], [0.71, 9.65, 23.01], [3.68, 9.64, 24.56], [5.23, 6.67, 24.56], [5.94, 8.92, 25.27], [2.96, 5.96, 25.27], [2.25, 8.21, 25.99], [0.71, 11.18, 25.97], [3.68, 11.14, 27.55], [5.23, 8.17, 27.56], [-0.05, 5.89, 28.25], [2.95, 8.88, 28.24], [2.16, 6.68, 28.99], [0.76, 9.66, 28.9], [3.71, 15.6, 6.72], [5.23, 12.62, 6.72], [5.89, 14.8, 7.54], [3.05, 11.82, 7.54], [2.26, 14.13, 8.05], [0.72, 17.11, 8.05], [3.7, 17.15, 9.69], [5.24, 14.17, 9.69], [0.0, 11.92, 10.38], [2.98, 14.9, 10.38], [2.25, 12.65, 11.1], [0.73, 15.62, 11.1], [3.69, 15.61, 12.65], [5.24, 12.63, 12.65], [0.0, 14.89, 13.36], [2.98, 11.91, 13.36], [2.26, 14.18, 14.08], [0.71, 17.16, 14.08], [3.69, 17.16, 15.63], [5.24, 14.18, 15.63], [0.0, 11.91, 16.34], [2.98, 14.89, 16.34], [2.26, 12.63, 17.06], [0.71, 15.61, 17.06], [3.69, 15.61, 18.61], [5.24, 12.63, 18.61], [0.0, 14.89, 19.32], [2.98, 11.91, 19.32], [2.26, 14.18, 20.03], [0.71, 17.16, 20.03], [3.69, 17.16, 21.59], [5.24, 14.18, 21.59], [0.0, 11.91, 22.3], [2.98, 14.89, 22.3], [2.26, 12.63, 23.01], [0.71, 15.61, 23.01], [3.7, 15.6, 24.57], [5.23, 12.63, 24.55], [0.0, 14.89, 25.28], [2.97, 11.9, 25.28], [2.27, 14.17, 26.0], [0.72, 17.15, 25.99], [3.69, 17.1, 27.61], [5.26, 14.12, 27.53], [0.01, 11.85, 28.13], [3.0, 14.75, 28.25], [2.18, 12.54, 28.91], [0.82, 15.62, 28.92], [1.31, 11.7, 41.17], [2.3, 13.93, 40.49], [5.89, 11.69, 38.99], [4.32, 13.93, 39.0], [2.74, 13.93, 36.96], [1.43, 11.69, 36.85], [4.39, 13.88, 34.98], [5.68, 11.65, 34.92], [2.8, 13.83, 32.9], [1.06, 11.68, 32.73], [5.17, 11.74, 30.85], [4.12, 9.37, 30.67], [1.31, 7.23, 41.17], [2.3, 9.46, 40.49], [5.89, 7.22, 38.99], [4.32, 9.46, 39.0], [2.74, 9.46, 36.96], [1.43, 7.22, 36.85], [4.29, 9.46, 34.91], [5.66, 7.26, 34.94], [2.64, 9.45, 32.82], [1.13, 7.23, 32.8], [5.57, 7.17, 30.74], [4.4, 4.89, 30.67], [1.31, 2.76, 41.17], [2.3, 5.0, 40.49], [5.89, 2.76, 38.99], [4.32, 4.99, 39.0], [2.74, 4.99, 36.96], [1.43, 2.76, 36.85], [4.43, 5.02, 35.02], [5.71, 2.77, 34.91], [2.93, 5.14, 32.88], [1.55, 2.86, 32.99], [6.02, 2.96, 31.03], [5.25, 0.54, 30.83], [1.31, 16.16, 41.17], [2.3, 0.53, 40.49], [5.89, 16.16, 38.99], [4.32, 0.52, 39.0], [2.74, 0.52, 36.96], [1.43, 16.16, 36.85], [4.42, 0.54, 34.92], [5.64, 16.15, 34.97], [3.13, 0.51, 32.59], [1.46, 16.09, 33.06], [5.95, 15.94, 31.1], [4.26, 14.16, 30.71]], "largest_force_eV_per_A": 0.049}, "notes_on_the_results": {"warnings": ["The Fermi level has reached r²SCAN's own conduction band, whose carriers hold it back, so the barriers are less sure. The edges are read just behind the relaxed atoms."]}, "run_times": ["structure search with the learned potential PET-MAD and D3 (192 atoms): 321 s on 16 vCPUs (AMD EPYC).", "r²SCAN+rVV10 potentials and edges of a bulk crystal in our DFT code (12 atoms): 6 s on 16 vCPUs (AMD EPYC).", "HSE06 band edges of a bulk crystal in our DFT code (12 atoms): 13 s on 16 vCPUs (AMD EPYC).", "r²SCAN+rVV10 relaxation of a slab in our DFT code, 3 runs (48 to 192 atoms): 157 to 2,977 s each on 16 vCPUs (Intel Xeon).", "r²SCAN+rVV10 single point of a slab in our DFT code (192 atoms): 291 s on 60 vCPUs (AMD EPYC).", "r²SCAN+rVV10 single point of a slab in our DFT code, 2 runs (48 to 144 atoms): 167 to 358 s each on 16 vCPUs (Intel Xeon)."]}